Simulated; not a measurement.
{"material": "Ia-3d Y₃Al₅O₁₂(110) on R3m GeTe(11-20)", "family": "junctions of semiconductors and insulators", "design": {"substrate": "GeTe", "film": "Y3Al5O12", "fit": 1}, "method": "One abrupt interface between two stoichiometric slabs in vacuum, at 0 K, with the film strained to the substrate. Indices are on the axes of each space group's standard setting. Each crystal was relaxed beforehand in r²SCAN+rVV10 in VASP. The learned potential PET-MAD ranked its faces and endings, and with D3 chose the arrangement, and but for magnetic metals and some other magnets set the film's thinning and inner displacements and each slab's far face, which DFT holds as they are. r²SCAN+rVV10 in our DFT code (PAW, 480 eV, dipole correction) relaxed up to 6 Å on each side of the interface, and the same atoms of each slab alone, for up to three pairs of endings. The values are those of the pair with the highest work of separation less the cost of its two cuts, which is the potential's less what the bare slabs gain in DFT. That pair's bare film is then compared, by its shape, with a table, made once beforehand, of the substrates that this library's calculations relaxed for the same cut of its face. Here the most like of them lies clearly above the lowest in a cell that tiles this one, of those with no more paired anions. So the film is also started from that lowest slab, strained to fit, and relaxed and run in the same way as the search's. It ends 0.24 J/m² lower, so the work of separation, the film's bare levels and the dipole are that film's. The field that carries the film's band edges to the interface in the joined cell is still fitted with the search's own film. Band edges are those of the unstrained bulk crystals in HSE06, plus any spin–orbit shift, lined up by the atoms' potentials in each slab's middle, and followed to the interface along any field there. The spin–orbit shifts of GeTe are HSE06's own, on that build. They're how far the whole zone's edges move, against the mean potential, when the coupling is turned on. The spin–orbit shifts of Y₃Al₅O₁₂ are from r²SCAN in VASP.", "check_against_measurements": {"summary": "The valence offsets were compared with published measurements on 103 pairs, whatever face was measured, and the conduction offsets on 40, many of them derived from measured gaps. They were 0.91 and 0.93 eV off (root mean square). Half of the valence offsets were within 0.38 eV, but 19 missed by over 1 eV, and the worst by 3.9 eV. Sorted afterwards, those with a face that is said to be made neutral by a partly filled plane, or with a warning of a field, did no better than predicting no change, and those with a gap of over 6 eV were about 1.2 eV off. The work and the dipole are unchecked. About a fifth of the library was added after this comparison: most of its magnets, ordered alloys and semimetals, every crystal of over 24 atoms, and those with Pr, Nd or a noble gas.", "properties": {"valence offset": {"bar": "missed, with a mean error in a change of 0.92 eV, against a bar of 0.35 and 1.76 for predicting no change", "least_change_taken_as_resolved": "0.95 eV"}, "conduction offset": {"bar": "missed, with a mean error in a change of 0.70 eV, against a bar of 0.35 and 1.42 for predicting no change", "least_change_taken_as_resolved": "0.95 eV"}}}, "known_limit": "Our DFT code often warns that a k-mesh, which is shifted off Γ, lacks the crystal's symmetry. For 107 bulk crystals with that warning, the HSE06 gaps were within 0.1 eV of VASP's. Its effect on the slabs is untested.", "warnings": ["Only those faces of Y₃Al₅O₁₂ that have small cells were tried, so it may have one of lower energy.", "Nothing tests how far the two crystals would react in time, or whether this interface could be grown. Other faces, endings or oxygen contents can give very different values."], "caution": "Some of these results are doubtful; see the notes after them.", "substrate": {"formula": "GeTe", "space_group": "R3m", "lattice_lengths_A": [4.177, 4.177, 10.751], "face": "(11-20)", "cells_in_the_ending": 1, "outer_planes_before_relaxing": "GeTe, GeTe at 2.1 Å", "on_the_relaxed_bare_face": "each element's outermost atom lies at a depth of 0.0 Å for Te and 0.2 Å for Ge", "hse06_gap_eV": 0.6, "r2scan_rvv10_gap_without_spin_orbit_coupling_eV": 0.55, "spin_orbit_coupling_included": true, "bare_ionisation_energy_eV": 4.66, "bare_electron_affinity_eV": 4.06}, "film": {"formula": "Y3Al5O12", "space_group": "Ia-3d", "lattice_lengths_A": [11.98, 11.98, 11.98], "face": "(110)", "cells_in_the_ending": 1, "outer_planes_before_relaxing": "O, YAl at 0.4 Å, O₃ at 1.0 Å, Y₂Al₂O₄ at 1.6 Å (the cut goes through a plane of O₄, and leaves it partly filled, with O)", "on_the_relaxed_bare_face": "each element's outermost atom lies at a depth of 0.0 Å for O, 0.6 Å for Y and 0.6 Å for Al", "note": "The lattice lengths are the unstrained crystal's, and the bare levels the strained film's.", "hse06_gap_eV": 6.25, "r2scan_rvv10_gap_without_spin_orbit_coupling_eV": 5.06, "spin_orbit_coupling_included": true, "bare_ionisation_energy_eV": 7.5, "bare_electron_affinity_eV": 1.25}, "fit": "1 cell of Y₃Al₅O₁₂(110) on 4 of GeTe(11-20), with [1-11] along [4-40-1], in 103.7 Å² and 288 atoms; the film is strained by +3.6% and −1.4% in the plane and −0.5% along its normal", "values": {"valence_offset_eV": -3.95, "conduction_offset_eV": 1.69, "work_of_separation_J_per_m2": 0.93, "shortest_distance_across_A": 1.82, "interface_dipole_eV": -1.11, "alignment": "straddling (type I), with the lower conduction edge in GeTe and the higher valence edge in GeTe"}, "standard_errors": {}, "definitions": {"valence_offset_eV": "The film's valence edge less the substrate's.", "conduction_offset_eV": "The film's conduction edge less the substrate's.", "work_of_separation_J_per_m2": "The energy to part the interface into two relaxed slabs, with the film still strained.", "shortest_distance_across_A": "The shortest distance between an atom of the substrate and one of the film.", "interface_dipole_eV": "How far joining raises the film's levels against the substrate's, from where a common vacuum level puts them."}, "search": ["the learned potential PET-MAD, with D3's dispersion, relaxed 32 placings, and has a work of separation of 1.25 J/m² for this one, against its own bare slabs", "GeTe ends, before relaxing and in one cell of its face, in GeTe, GeTe at 2.1 Å", "Y₃Al₅O₁₂ ends, before relaxing and in one cell of its face, in O, YAl at 0.4 Å, O₃ at 1.0 Å, Y₂Al₂O₄ at 1.6 Å (the cut goes through a plane of O₄, and leaves it partly filled, with O)"], "other_endings": [], "bonding": "shortest distance across 1.82 Å (O–Ge, the film's atom first); contacts within 1.17 times their covalent radii and 0.7 Å of both atoms' shortest: O–Ge 3.9 per nm² at 1.82–2.03 Å, Al–Te 1.9 per nm² at 2.70–2.75 Å, Y–Te 2.9 per nm² at 3.12–3.15 Å", "structure": {"cell_A": [[-8.358, 6.002, 0.0], [-8.92, -6.002, 0.0], [0.0, 0.0, 57.6]], "symbols": "Ge Te Ge Te Ge Te Ge Te Ge Te Ge Te Ge Te Ge Te Ge Te Ge Te Ge Te Ge Te Ge Te Ge Te Ge Te Ge Te Ge Te Ge Te Ge Te Ge Te Ge Te Ge Te Ge Te Ge Te Ge Te Ge Te Ge Te Ge Te Ge Te Ge Te Ge Te Ge Te Ge Te Ge Te Ge Te Ge Te Ge Te Ge Te Ge Te Ge Te Ge Te Ge Te Ge Te Ge Te O Y Al O O O Y Y Al Al O O O O O O O O Al Al Al Al O O O O O O O O Y Y Al Al O O O O Y Y Al Al O O O O Y Y Al Al O O O O O O O O Al Al Al Al O O O O O O O O Y Y Al Al O O O O Y Y Al Al O O O O Y Y Al Al O O O O O O O O Al Al Al Al O O O O O O O O Y Y Al Al O O O O Y Y Al Al O O O O Y Y Al Al O O O O O O O O Al Al Al Al O O O O O O O O Y Y Al Al O O O O Y Y Al Al O O O O Y Y Al Al O O O O O O O O Al Al Al Al O O O O O O O O Y Y Al Al O O O Y Al O", "substrate_atoms": 88, "positions_from_the_learned_potential_A": [[-0.3, 0.07, 7.07], [-8.85, 2.76, 6.8], [-10.88, 2.94, 8.69], [-2.52, -0.22, 8.88], [-9.01, -5.92, 11.15], [-8.82, 2.79, 11.07], [-10.68, 2.99, 13.14], [-2.47, -0.21, 13.14], [-8.38, 5.99, 15.22], [-8.81, 2.79, 15.22], [-10.68, 2.99, 17.31], [-2.47, -0.21, 17.31], [-8.38, 5.99, 19.4], [-8.81, 2.79, 19.4], [-10.68, 2.99, 21.49], [-2.47, -0.21, 21.49], [-0.13, 0.01, 23.47], [-8.88, 2.81, 23.61], [-10.8, 3.0, 25.87], [-2.71, -0.18, 25.84], [-8.7, 5.71, 28.0], [-8.96, 2.89, 27.96], [-13.26, 0.07, 7.07], [-4.53, 2.76, 6.8], [-6.56, 2.94, 8.69], [-15.48, -0.22, 8.88], [-13.05, 0.08, 11.15], [-4.5, 2.79, 11.07], [-6.36, 2.99, 13.14], [-15.43, -0.21, 13.14], [-12.98, -0.01, 15.22], [-4.49, 2.79, 15.22], [-6.36, 2.99, 17.31], [-15.43, -0.21, 17.31], [-12.98, -0.01, 19.4], [-4.49, 2.79, 19.4], [-6.36, 2.99, 21.49], [-15.43, -0.21, 21.49], [-12.88, -0.0, 23.64], [-4.53, 2.78, 23.65], [-6.49, 2.89, 25.64], [-15.69, -0.28, 25.83], [-13.25, 0.06, 27.25], [-4.67, 2.84, 27.66], [-8.94, 0.07, 7.07], [-9.13, -3.24, 6.8], [-11.16, -3.07, 8.69], [-11.16, -0.22, 8.88], [-8.73, 0.08, 11.15], [-9.1, -3.21, 11.07], [-10.96, -3.01, 13.14], [-11.11, -0.21, 13.14], [-8.66, -0.01, 15.22], [-9.09, -3.21, 15.22], [-10.96, -3.01, 17.31], [-11.11, -0.21, 17.31], [-8.66, -0.01, 19.4], [-9.09, -3.21, 19.4], [-10.96, -3.01, 21.49], [-11.11, -0.21, 21.49], [-8.67, 0.03, 23.67], [-9.08, -3.19, 23.56], [-10.94, -2.97, 25.71], [-10.84, -0.17, 25.58], [-8.1, -0.28, 29.13], [-8.89, -3.11, 27.78], [-4.62, 0.07, 7.07], [-13.17, 2.76, 6.8], [-6.84, -3.07, 8.69], [-6.84, -0.22, 8.88], [-4.41, 0.08, 11.15], [-4.78, -3.21, 11.07], [-6.64, -3.01, 13.14], [-6.79, -0.21, 13.14], [-4.34, -0.01, 15.22], [-13.13, 2.79, 15.22], [-6.64, -3.01, 17.31], [-6.79, -0.21, 17.31], [-4.34, -0.01, 19.4], [-4.77, -3.21, 19.4], [-6.64, -3.01, 21.49], [-6.79, -0.21, 21.49], [-4.62, -0.06, 23.75], [-4.74, -3.18, 23.54], [-6.71, -2.94, 25.67], [-6.79, -0.16, 25.66], [-4.35, 0.03, 27.99], [-4.85, -3.12, 27.73], [-9.45, 2.65, 50.8], [-11.1, -1.53, 50.27], [-10.78, 1.95, 50.07], [-12.43, 2.28, 50.05], [-7.72, 0.59, 49.86], [-5.44, 2.28, 49.92], [-7.65, 2.91, 49.68], [-5.7, 0.08, 49.45], [-7.74, -2.86, 49.18], [-14.44, -0.08, 49.22], [-16.04, -0.49, 49.58], [-6.19, -2.3, 49.45], [-11.55, -3.19, 49.21], [-10.53, 0.34, 49.32], [-9.11, -1.81, 49.28], [-13.07, -1.12, 49.36], [-3.97, -1.18, 48.6], [-9.09, 4.3, 48.46], [-8.4, 5.92, 48.27], [-4.42, 2.93, 48.54], [-8.75, 0.08, 48.46], [-4.64, -2.88, 48.57], [-13.93, 1.15, 48.12], [-8.35, -4.22, 48.32], [-8.51, 1.82, 47.73], [-4.6, 1.24, 47.7], [-5.98, 3.5, 47.61], [-7.11, -0.38, 47.56], [-1.66, 0.6, 47.49], [-11.35, 2.44, 47.52], [-10.12, -3.03, 47.41], [-12.05, 0.06, 47.37], [-9.67, 3.09, 47.37], [-3.37, -0.02, 47.45], [-9.84, -0.57, 46.98], [-12.22, -2.29, 46.93], [-5.43, -2.64, 46.74], [-16.52, -0.27, 46.65], [-6.55, 1.56, 46.37], [-6.81, -4.45, 46.21], [-6.68, -1.48, 46.27], [-6.35, 4.55, 46.26], [-8.04, -2.57, 45.89], [-13.95, -0.36, 45.83], [-3.44, -0.57, 45.74], [-9.66, 3.67, 45.69], [-11.88, 3.06, 45.31], [-1.25, 0.04, 45.25], [-12.19, -2.96, 45.29], [-9.84, 0.05, 45.3], [-11.53, 0.65, 45.24], [-10.5, -3.57, 45.24], [-6.92, 3.41, 45.04], [-6.18, -0.32, 45.04], [-4.52, 1.84, 44.91], [-8.57, 1.25, 44.91], [-8.3, -4.75, 44.39], [-13.72, 1.84, 44.39], [-13.1, 0.04, 44.21], [-8.64, 3.05, 44.21], [-8.92, -2.96, 44.21], [-4.46, 0.04, 44.21], [-9.54, -1.16, 44.03], [-12.48, -1.75, 44.03], [-4.39, -1.75, 43.52], [-8.7, 4.84, 43.52], [-10.36, 2.68, 43.38], [-2.74, 0.41, 43.38], [-14.66, -0.55, 43.21], [-7.36, -2.36, 43.21], [-5.4, 3.05, 43.16], [-7.7, 0.04, 43.16], [-5.68, -2.94, 43.16], [-16.34, 0.03, 43.16], [-5.47, 0.66, 42.7], [-7.63, 2.43, 42.7], [-9.81, -3.35, 42.54], [-12.21, 0.44, 42.54], [-2.37, -1.46, 42.09], [-11.01, -1.46, 42.1], [-2.22, 1.55, 42.12], [-10.88, 1.54, 42.12], [-12.41, -3.31, 41.69], [-9.61, 0.4, 41.69], [-8.01, -5.36, 41.51], [-5.65, -3.56, 41.51], [-7.83, -2.96, 41.05], [-14.18, 0.05, 41.05], [-7.54, 3.04, 41.05], [-5.55, 0.05, 41.05], [-7.23, -0.55, 40.99], [-5.87, 3.64, 40.98], [-11.26, 2.68, 40.83], [-1.84, 0.41, 40.83], [-8.75, 4.26, 40.67], [-4.35, -1.17, 40.68], [-12.47, -1.18, 40.16], [-9.55, -1.73, 40.16], [-8.78, 0.04, 40.0], [-4.6, -2.96, 40.0], [-0.14, 0.04, 40.0], [-4.32, 3.05, 40.0], [-5.09, 1.27, 39.84], [-8.01, 1.82, 39.84], [-8.81, -4.17, 39.32], [-13.21, 1.26, 39.32], [-6.3, -2.59, 39.17], [-15.72, -0.32, 39.17], [-10.33, 0.64, 39.01], [-11.69, -3.55, 39.01], [-9.72, 3.05, 38.95], [-3.37, 0.04, 38.95], [-10.01, -2.95, 38.95], [-12.0, 0.04, 38.95], [-1.19, -0.56, 38.49], [-3.55, -2.36, 38.49], [-5.15, 3.4, 38.31], [-7.95, -0.31, 38.31], [-6.83, -4.46, 37.9], [-6.55, 1.54, 37.9], [-6.42, 4.54, 37.88], [-6.68, -1.45, 37.88], [-7.75, 3.44, 37.46], [-5.34, -0.35, 37.46], [-12.09, -0.57, 37.3], [-9.93, -2.34, 37.3], [-12.16, -2.96, 36.84], [-9.86, 0.05, 36.84], [-11.88, 3.03, 36.84], [-1.22, 0.06, 36.84], [-2.9, 0.64, 36.79], [-10.2, 2.45, 36.79], [-7.2, -2.59, 36.62], [-14.82, -0.32, 36.62], [-13.16, 1.84, 36.48], [-8.86, -4.75, 36.48], [-8.02, 1.25, 35.97], [-5.08, 1.84, 35.97], [-4.46, 0.04, 35.79], [-8.92, -2.96, 35.79], [-8.64, 3.05, 35.79], [-13.1, 0.04, 35.79], [-9.26, 4.84, 35.61], [-3.84, -1.75, 35.61], [-13.05, -1.76, 35.11], [-8.97, -1.16, 35.11], [-10.64, -3.33, 34.99], [-11.37, 0.41, 35.0], [-5.99, -0.58, 34.75], [-7.09, 3.67, 34.75], [-5.7, -2.93, 34.76], [-16.33, 0.03, 34.74], [-5.42, 3.06, 34.73], [-7.66, 0.02, 34.75], [-14.13, 0.68, 34.29], [-7.91, -3.56, 34.25], [-9.52, 2.66, 34.12], [-3.57, 0.41, 34.12], [-11.04, -1.47, 33.72], [-2.36, -1.45, 33.74], [-10.83, 1.53, 33.76], [-2.26, 1.54, 33.74], [-12.1, 2.7, 33.35], [-0.99, 0.39, 33.28], [-7.72, 0.61, 33.11], [-5.37, 2.42, 33.1], [-7.52, 3.02, 32.49], [-5.59, 0.07, 32.42], [-7.83, -2.94, 32.59], [-14.2, 0.09, 32.63], [-15.9, -0.46, 32.49], [-6.12, -2.38, 32.48], [-11.54, -3.31, 32.48], [-10.51, 0.37, 32.48], [-9.13, -1.8, 32.29], [-12.95, -1.08, 32.34], [-3.84, -1.23, 31.56], [-9.28, 4.3, 31.59], [-0.24, 0.05, 31.62], [-4.31, 3.05, 31.58], [-8.82, 0.03, 31.7], [-12.81, 3.0, 31.73], [-13.74, 1.36, 31.41], [-8.28, -4.17, 31.34], [-8.71, 1.78, 31.08], [-4.38, 1.29, 31.0], [-5.97, 3.51, 30.87], [-7.25, -0.44, 30.73], [-1.6, 0.67, 30.54], [-11.5, 2.38, 30.61], [-10.24, -2.99, 30.58], [-11.89, 0.01, 30.58], [-9.86, 2.96, 30.53], [-3.26, 0.09, 30.45], [-9.75, -0.55, 30.07], [-12.15, -2.2, 30.22], [-16.3, -0.44, 29.48], [-6.84, -4.51, 29.7], [-14.88, -1.59, 29.43], [-13.78, -0.17, 29.17]], "relaxed_positions_A": [[-0.3, 0.07, 7.07], [-8.85, 2.76, 6.8], [-10.88, 2.94, 8.69], [-2.52, -0.22, 8.88], [-9.01, -5.92, 11.15], [-8.82, 2.79, 11.07], [-10.68, 2.99, 13.14], [-2.47, -0.21, 13.14], [-8.38, 5.99, 15.22], [-8.81, 2.79, 15.22], [-10.68, 2.99, 17.31], [-2.47, -0.21, 17.31], [-8.38, 5.99, 19.4], [-8.81, 2.79, 19.4], [-10.68, 2.99, 21.49], [-2.47, -0.21, 21.49], [-0.15, -0.0, 23.42], [-8.84, 2.81, 23.62], [-10.78, 3.0, 25.86], [-2.68, -0.14, 25.77], [-8.73, 5.72, 28.0], [-8.97, 2.87, 27.98], [-13.26, 0.07, 7.07], [-4.53, 2.76, 6.8], [-6.56, 2.94, 8.69], [-15.48, -0.22, 8.88], [-13.05, 0.08, 11.15], [-4.5, 2.79, 11.07], [-6.36, 2.99, 13.14], [-15.43, -0.21, 13.14], [-12.98, -0.01, 15.22], [-4.49, 2.79, 15.22], [-6.36, 2.99, 17.31], [-15.43, -0.21, 17.31], [-12.98, -0.01, 19.4], [-4.49, 2.79, 19.4], [-6.36, 2.99, 21.49], [-15.43, -0.21, 21.49], [-12.9, -0.01, 23.62], [-4.5, 2.81, 23.6], [-6.43, 2.95, 25.55], [-15.68, -0.26, 25.79], [-13.26, -0.0, 27.26], [-4.65, 2.88, 27.61], [-8.94, 0.07, 7.07], [-9.13, -3.24, 6.8], [-11.16, -3.07, 8.69], [-11.16, -0.22, 8.88], [-8.73, 0.08, 11.15], [-9.1, -3.21, 11.07], [-10.96, -3.01, 13.14], [-11.11, -0.21, 13.14], [-8.66, -0.01, 15.22], [-9.09, -3.21, 15.22], [-10.96, -3.01, 17.31], [-11.11, -0.21, 17.31], [-8.66, -0.01, 19.4], [-9.09, -3.21, 19.4], [-10.96, -3.01, 21.49], [-11.11, -0.21, 21.49], [-8.66, 0.05, 23.64], [-9.08, -3.23, 23.54], [-10.91, -2.96, 25.65], [-10.86, -0.16, 25.56], [-8.12, -0.32, 29.12], [-8.93, -3.19, 27.74], [-4.62, 0.07, 7.07], [-13.17, 2.76, 6.8], [-6.84, -3.07, 8.69], [-6.84, -0.22, 8.88], [-4.41, 0.08, 11.15], [-4.78, -3.21, 11.07], [-6.64, -3.01, 13.14], [-6.79, -0.21, 13.14], [-4.34, -0.01, 15.22], [-13.13, 2.79, 15.22], [-6.64, -3.01, 17.31], [-6.79, -0.21, 17.31], [-4.34, -0.01, 19.4], [-4.77, -3.21, 19.4], [-6.64, -3.01, 21.49], [-6.79, -0.21, 21.49], [-4.59, -0.05, 23.69], [-4.72, -3.2, 23.53], [-6.68, -2.96, 25.62], [-6.72, -0.17, 25.71], [-4.4, 0.18, 27.81], [-4.87, -3.2, 27.69], [-9.48, 2.64, 50.78], [-11.12, -1.54, 50.26], [-10.8, 1.94, 50.06], [-12.45, 2.27, 50.04], [-7.74, 0.58, 49.85], [-5.47, 2.27, 49.91], [-7.68, 2.9, 49.67], [-5.73, 0.07, 49.44], [-7.76, -2.87, 49.17], [-14.46, -0.09, 49.21], [-16.06, -0.5, 49.57], [-6.22, -2.31, 49.44], [-11.57, -3.2, 49.2], [-10.55, 0.32, 49.31], [-9.13, -1.83, 49.26], [-13.09, -1.13, 49.35], [-3.99, -1.19, 48.59], [-9.12, 4.29, 48.45], [-8.43, 5.91, 48.26], [-4.44, 2.92, 48.53], [-8.77, 0.07, 48.45], [-4.66, -2.89, 48.56], [-13.95, 1.14, 48.11], [-8.37, -4.23, 48.31], [-8.54, 1.81, 47.72], [-4.62, 1.23, 47.69], [-6.0, 3.49, 47.6], [-7.13, -0.39, 47.55], [-1.69, 0.59, 47.48], [-11.37, 2.43, 47.51], [-10.14, -3.04, 47.4], [-12.08, 0.05, 47.36], [-9.7, 3.08, 47.36], [-3.4, -0.03, 47.44], [-9.87, -0.58, 46.97], [-12.25, -2.3, 46.92], [-5.45, -2.65, 46.73], [-16.54, -0.28, 46.64], [-6.57, 1.55, 46.36], [-6.83, -4.46, 46.2], [-6.7, -1.49, 46.26], [-6.37, 4.53, 46.25], [-8.06, -2.58, 45.88], [-13.97, -0.37, 45.82], [-3.46, -0.58, 45.73], [-9.68, 3.66, 45.68], [-11.9, 3.05, 45.3], [-1.28, 0.03, 45.24], [-12.21, -2.97, 45.28], [-9.87, 0.04, 45.29], [-11.55, 0.64, 45.23], [-10.53, -3.58, 45.23], [-6.94, 3.4, 45.03], [-6.2, -0.33, 45.03], [-4.55, 1.83, 44.9], [-8.6, 1.24, 44.9], [-8.32, -4.76, 44.38], [-13.74, 1.83, 44.38], [-13.12, 0.03, 44.2], [-8.66, 3.03, 44.2], [-8.94, -2.97, 44.2], [-4.48, 0.03, 44.2], [-9.56, -1.17, 44.02], [-12.5, -1.76, 44.02], [-4.42, -1.76, 43.51], [-8.73, 4.83, 43.51], [-10.38, 2.67, 43.37], [-2.76, 0.4, 43.37], [-14.68, -0.56, 43.2], [-7.38, -2.37, 43.2], [-5.42, 3.04, 43.15], [-7.72, 0.03, 43.15], [-5.7, -2.95, 43.15], [-16.36, 0.02, 43.15], [-5.49, 0.65, 42.69], [-7.65, 2.42, 42.69], [-9.83, -3.36, 42.53], [-12.24, 0.43, 42.53], [-2.39, -1.47, 42.08], [-11.03, -1.47, 42.09], [-2.24, 1.54, 42.11], [-10.9, 1.53, 42.11], [-12.43, -3.32, 41.68], [-9.63, 0.39, 41.68], [-8.04, -5.37, 41.5], [-5.67, -3.57, 41.5], [-7.86, -2.98, 41.04], [-14.21, 0.04, 41.04], [-7.57, 3.03, 41.04], [-5.58, 0.04, 41.04], [-7.25, -0.56, 40.98], [-5.89, 3.63, 40.97], [-11.28, 2.67, 40.82], [-1.86, 0.4, 40.82], [-8.78, 4.25, 40.66], [-4.37, -1.18, 40.67], [-12.49, -1.19, 40.15], [-9.57, -1.74, 40.15], [-8.8, 0.03, 39.99], [-4.62, -2.97, 39.99], [-0.16, 0.03, 39.99], [-4.34, 3.04, 39.99], [-5.11, 1.26, 39.83], [-8.03, 1.81, 39.83], [-8.83, -4.18, 39.31], [-13.24, 1.25, 39.31], [-6.33, -2.6, 39.16], [-15.74, -0.33, 39.16], [-10.35, 0.63, 39.0], [-11.71, -3.56, 39.0], [-9.75, 3.04, 38.94], [-3.4, 0.03, 38.94], [-10.04, -2.96, 38.94], [-12.03, 0.02, 38.94], [-1.21, -0.57, 38.48], [-3.58, -2.37, 38.48], [-5.17, 3.39, 38.3], [-7.97, -0.32, 38.3], [-6.85, -4.47, 37.89], [-6.57, 1.53, 37.89], [-6.44, 4.53, 37.87], [-6.7, -1.46, 37.87], [-7.77, 3.43, 37.45], [-5.37, -0.36, 37.45], [-12.11, -0.58, 37.29], [-9.95, -2.35, 37.28], [-12.18, -2.97, 36.83], [-9.88, 0.04, 36.83], [-11.9, 3.02, 36.83], [-1.24, 0.05, 36.83], [-2.92, 0.63, 36.78], [-10.22, 2.44, 36.78], [-7.22, -2.61, 36.61], [-14.84, -0.33, 36.61], [-13.19, 1.83, 36.47], [-8.88, -4.76, 36.47], [-8.04, 1.24, 35.96], [-5.1, 1.83, 35.96], [-4.48, 0.03, 35.78], [-8.94, -2.97, 35.78], [-8.66, 3.04, 35.78], [-13.12, 0.03, 35.78], [-9.28, 4.83, 35.6], [-3.86, -1.76, 35.6], [-13.08, -1.77, 35.09], [-8.99, -1.17, 35.1], [-10.66, -3.34, 34.98], [-11.4, 0.39, 34.99], [-6.02, -0.58, 34.73], [-7.11, 3.65, 34.74], [-5.73, -2.93, 34.74], [-16.35, 0.02, 34.72], [-5.44, 3.04, 34.71], [-7.69, 0.0, 34.74], [-14.14, 0.67, 34.27], [-7.93, -3.57, 34.24], [-9.54, 2.65, 34.12], [-3.59, 0.39, 34.11], [-11.07, -1.48, 33.7], [-2.37, -1.46, 33.73], [-10.85, 1.52, 33.75], [-2.29, 1.52, 33.73], [-12.12, 2.7, 33.34], [-1.02, 0.38, 33.25], [-7.75, 0.6, 33.1], [-5.4, 2.4, 33.08], [-7.55, 3.0, 32.48], [-5.64, 0.06, 32.4], [-7.87, -2.96, 32.58], [-14.22, 0.08, 32.62], [-15.92, -0.46, 32.48], [-6.15, -2.4, 32.46], [-11.57, -3.33, 32.46], [-10.55, 0.36, 32.47], [-9.15, -1.81, 32.28], [-12.98, -1.1, 32.32], [-3.88, -1.24, 31.54], [-9.31, 4.29, 31.59], [-0.26, 0.04, 31.59], [-4.34, 3.05, 31.57], [-8.86, 0.02, 31.7], [-12.84, 2.99, 31.72], [-13.76, 1.34, 31.41], [-8.32, -4.18, 31.33], [-8.76, 1.77, 31.09], [-4.42, 1.28, 30.97], [-6.01, 3.48, 30.85], [-7.27, -0.44, 30.73], [-1.64, 0.64, 30.49], [-11.53, 2.38, 30.61], [-10.26, -2.99, 30.55], [-11.92, 0.0, 30.55], [-9.89, 2.94, 30.52], [-3.3, 0.09, 30.48], [-9.77, -0.58, 30.05], [-12.17, -2.2, 30.21], [-16.39, -0.43, 29.52], [-6.86, -4.52, 29.7], [-14.98, -1.61, 29.42], [-13.85, -0.21, 29.19]], "largest_force_eV_per_A": 0.062}, "notes_on_the_results": {"warnings": ["Y₃Al₅O₁₂'s bare levels, and so the dipole, are those of its partly filled plane, and may be far from a real surface's. So may the line-up, where the crystals hardly bond.", "The joined cell has rearranged, moving an atom of Ge in GeTe by 1.5 Å, and another search could end elsewhere.", "The crystals have begun to react or mix, and the values include that. These atoms have lost at least half of their shortest bonds to their own crystal, and are bonded to the other: 1 Ge of GeTe (from Te to O) and 1 O of Y₃Al₅O₁₂ (from Al to Ge).", "Alone, the slab of Y₃Al₅O₁₂ has rearranged, moving an atom of O by 2.8 Å. Its bare levels are that slab's, and the work is measured against it.", "The joined cell is the search's own, and wasn't started again from the lower bare film, so it may not be the lowest. A lower one would have a higher work, and could have another line-up and dipole.", "The comparison with measurements had each search's own bare slabs and joined cell, so it doesn't test a work that is found this way.", "The comparison with measurements had no search of the whole zone, and took every spin–orbit shift from r²SCAN, so it doesn't test how the edges of GeTe are found here."]}, "run_times": ["structure search with the learned potential PET-MAD and D3 (288 atoms): 1,484 s on 16 vCPUs (AMD EPYC).", "r²SCAN+rVV10 potentials and edges of a bulk crystal in our DFT code, 2 runs (2 to 80 atoms): 11 to 13 s each on 16 vCPUs (AMD EPYC).", "HSE06 band edges of a bulk crystal in our DFT code (2 atoms): 11 s on 16 vCPUs (AMD EPYC).", "HSE06 band edges of a bulk crystal in our DFT code (80 atoms): 28 s on 60 vCPUs (AMD EPYC).", "r²SCAN+rVV10 relaxation of a slab in our DFT code, 3 runs (88 to 288 atoms): 96 to 1,928 s each on 16 vCPUs (AMD EPYC, Intel Xeon).", "r²SCAN+rVV10 single point of a slab in our DFT code, 3 runs (88 to 288 atoms): 59 to 756 s each on 16 vCPUs (Intel Xeon).", "r²SCAN+rVV10 relaxation of the film that starts from the table's slab in our DFT code (200 atoms): 458 s on 16 vCPUs (Intel Xeon).", "r²SCAN+rVV10 single point of the film that starts from the table's slab in our DFT code (200 atoms): 185 s on 16 vCPUs (Intel Xeon).", "HSE06 band edges of GeTe, at listed points and over the zone, in our DFT code (2 atoms): 11 s on 16 vCPUs (AMD EPYC).", "HSE06 band edges of GeTe over the zone, without and with spin–orbit coupling, each started from r²SCAN, in our DFT code (2 atoms): 110 s on 16 vCPUs (Intel Xeon).", "HSE06 band edges of Y₃Al₅O₁₂, at listed points and over the zone, in our DFT code (80 atoms): 61 s on 16 vCPUs (AMD EPYC)."]}